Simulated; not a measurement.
{"material": "Fm-3m Ar(110) on Pnma YFeO₃(100)", "family": "junctions of semiconductors and insulators", "design": {"substrate": "YFeO3", "film": "Ar", "fit": 1}, "method": "One abrupt interface between two stoichiometric slabs in vacuum, at 0 K, with the film strained to the substrate. Indices are on the axes of each space group's standard setting. Each crystal was relaxed beforehand in r²SCAN+rVV10 in VASP. The learned potential PET-MAD ranked its faces and endings, and with D3 chose the arrangement, and but for magnetic metals and some other magnets set the film's thinning and inner displacements and each slab's far face, which DFT holds as they are. r²SCAN+rVV10 in our DFT code (PAW, 480 eV, dipole correction) relaxed up to 6 Å on each side of the interface, and the same atoms of each slab alone, for up to three pairs of endings. The values are those of the pair with the highest work of separation less the cost of its two cuts, which is the potential's less what the bare slabs gain in DFT. Band edges are those of the unstrained bulk crystals in HSE06, plus any spin–orbit shift from r²SCAN in VASP, lined up by the atoms' potentials in each slab's middle, and followed to the interface along any field there.", "check_against_measurements": {"summary": "The valence offsets were compared with published measurements on 103 pairs, whatever face was measured, and the conduction offsets on 40, many of them derived from measured gaps. They were 0.91 and 0.93 eV off (root mean square). Half of the valence offsets were within 0.38 eV, but 19 missed by over 1 eV, and the worst by 3.9 eV. Sorted afterwards, those with a face that is said to be made neutral by a partly filled plane, or with a warning of a field, did no better than predicting no change, and those with a gap of over 6 eV were about 1.2 eV off. The work and the dipole are unchecked. About a fifth of the library was added after this comparison: most of its magnets, ordered alloys and semimetals, every crystal of over 24 atoms, and those with Pr, Nd or a noble gas.", "properties": {"valence offset": {"bar": "missed, with a mean error in a change of 0.92 eV, against a bar of 0.35 and 1.76 for predicting no change", "least_change_taken_as_resolved": "0.95 eV"}, "conduction offset": {"bar": "missed, with a mean error in a change of 0.70 eV, against a bar of 0.35 and 1.42 for predicting no change", "least_change_taken_as_resolved": "0.95 eV"}}}, "known_limit": "Our DFT code often warns that a k-mesh, which is shifted off Γ, lacks the crystal's symmetry. For 107 bulk crystals with that warning, the HSE06 gaps were within 0.1 eV of VASP's. Its effect on the slabs is untested.", "warnings": ["HSE06 can miss a magnet's gap by over 1 eV. It makes those of iron(III)'s and chromium(III)'s oxides too wide, and those of manganese(II)'s compounds too narrow.", "Nothing tests how far the two crystals would react in time, or whether this interface could be grown. Other faces, endings or oxygen contents can give very different values."], "caution": "Some of these results are doubtful; see the notes after them.", "substrate": {"formula": "YFeO3", "space_group": "Pnma", "lattice_lengths_A": [5.588, 7.568, 5.253], "face": "(100)", "cells_in_the_ending": 1, "outer_planes_before_relaxing": "O₂, YO at 0.8 Å, Fe₂O at 1.2 Å, Y at 1.5 Å", "on_the_relaxed_bare_face": "each element's outermost atom lies at a depth of 0.0 Å for O, 0.6 Å for Y and 0.9 Å for Fe", "space_group_note": "The group is that without the spins. The cell was relaxed in a magnetic order of lower symmetry.", "hse06_gap_eV": 3.63, "r2scan_rvv10_gap_without_spin_orbit_coupling_eV": 1.64, "spin_orbit_coupling_included": false, "bare_ionisation_energy_eV": 6.86, "bare_electron_affinity_eV": 3.23}, "film": {"formula": "Ar", "space_group": "Fm-3m", "lattice_lengths_A": [5.176, 5.176, 5.176], "face": "(110)", "cells_in_the_ending": 1, "outer_planes_before_relaxing": "Ar, Ar at 1.8 Å", "note": "The lattice lengths are the unstrained crystal's, and the bare levels the strained film's.", "hse06_gap_eV": 10.41, "r2scan_rvv10_gap_without_spin_orbit_coupling_eV": 9.53, "spin_orbit_coupling_included": false, "bare_ionisation_energy_eV": 10.91, "bare_electron_affinity_eV": 0.49}, "fit": "2 cells of Ar(110) on 1 of YFeO₃(100), with [001] along [001], in 39.8 Å² and 100 atoms; the film is strained by +3.4% and +1.5% in the plane and −1.4% along its normal", "values": {"valence_offset_eV": -4.49, "conduction_offset_eV": 2.3, "work_of_separation_J_per_m2": 0.17, "shortest_distance_across_A": 3.23, "interface_dipole_eV": -0.44, "alignment": "straddling (type I), with the lower conduction edge in YFeO₃ and the higher valence edge in YFeO₃"}, "standard_errors": {}, "definitions": {"valence_offset_eV": "The film's valence edge less the substrate's.", "conduction_offset_eV": "The film's conduction edge less the substrate's.", "work_of_separation_J_per_m2": "The energy to part the interface into two relaxed slabs, with the film still strained.", "shortest_distance_across_A": "The shortest distance between an atom of the substrate and one of the film.", "interface_dipole_eV": "How far joining raises the film's levels against the substrate's, from where a common vacuum level puts them."}, "search": ["the learned potential PET-MAD, with D3's dispersion, relaxed 32 placings, and has a work of separation of 0.16 J/m² for this one", "YFeO₃ ends, before relaxing and in one cell of its face, in O₂, YO at 0.8 Å, Fe₂O at 1.2 Å, Y at 1.5 Å", "the potential has no spin, and was given Ga in place of Fe"], "other_endings": [], "bonding": "shortest distance across 3.23 Å (Ar–Y, the film's atom first); contacts within 1.17 times their covalent radii and 0.7 Å of both atoms' shortest: Ar–Y 2.5 per nm² at 3.23 Å", "magnetism": ["bulk YFeO₃ is antiferromagnetic, with 4.0 µB on Fe, which came lowest from 4 collinear starts in VASP's r²SCAN before it was relaxed, by 82 meV for each magnetic atom; longer and non-collinear orders weren't tried, and the real crystal's may differ", "in our DFT code's spheres, which differ from VASP's, its magnetic atoms nearest the interface have 3.6 µB on Fe, against 3.6 µB on Fe at the bare face; inside the slab they have 3.8 µB on Fe", "YFeO₃'s cells are counted as magnetic ones, and its slab's moments needn't cancel", "YFeO₃'s edges leave out spin–orbit coupling", "with spins started as in the bulk, the joined cell has 0.0 µB, and its parts 0.0"], "moments_of_the_structures_atoms_bohr_magnetons": [0.18, -0.18, -0.0, -0.0, -3.6, 3.6, 0.0, -0.0, -0.01, 0.01, 0.06, -0.05, 0.0, 0.0, 3.74, -3.74, -0.0, 0.0, -0.01, 0.01, 0.02, -0.02, 0.0, -0.0, -3.79, 3.79, -0.0, -0.0, 0.01, -0.01, -0.01, 0.01, 0.0, -0.0, 3.79, -3.79, 0.0, 0.0, -0.01, 0.01, 0.01, -0.01, 0.0, 0.0, -3.79, 3.79, -0.0, -0.0, 0.01, -0.01, -0.01, 0.01, -0.0, 0.0, 3.79, -3.79, 0.0, 0.0, -0.02, 0.02, 0.01, -0.01, 0.0, -0.0, -3.77, 3.77, 0.0, 0.0, -0.06, 0.06, 0.03, -0.03, -0.0, 0.0, 3.62, -3.62, -0.0, 0.0, -0.19, 0.19, 0.0, 0.0, 0.0, 0.0, 0.0, 0.0, 0.0, -0.0, 0.0, 0.0, 0.0, 0.0, 0.0, 0.0, 0.0, 0.0, -0.0, -0.0, -0.0, -0.0], "structure": {"cell_A": [[5.253, 0.0, 0.0], [0.0, 7.568, 0.0], [0.0, 0.0, 53.76]], "symbols": "O O Y O Fe Fe O Y O O O O Y O Fe Fe O Y O O O O Y O Fe Fe O Y O O O O Y O Fe Fe O Y O O O O Y O Fe Fe O Y O O O O Y O Fe Fe O Y O O O O Y O Fe Fe O Y O O O O Y O Fe Fe O Y O O Ar Ar Ar Ar Ar Ar Ar Ar Ar Ar Ar Ar Ar Ar Ar Ar Ar Ar Ar Ar", "substrate_atoms": 80, "positions_from_the_learned_potential_A": [[4.38, 3.64, 6.73], [4.38, 0.15, 6.73], [5.13, 5.68, 7.35], [2.1, 1.89, 7.34], [2.77, 0.13, 7.7], [2.77, 3.66, 7.7], [2.96, 5.67, 7.68], [5.23, 1.89, 7.83], [1.09, 4.18, 8.67], [1.09, 7.17, 8.67], [3.65, 3.39, 9.37], [3.65, 0.38, 9.38], [2.5, 5.68, 9.97], [0.59, 1.89, 10.13], [0.04, 0.03, 10.35], [0.04, 3.75, 10.35], [4.73, 5.68, 10.47], [2.74, 1.89, 10.77], [1.6, 4.21, 11.48], [1.6, 7.14, 11.48], [4.24, 3.35, 12.04], [4.24, 0.43, 12.04], [0.1, 5.68, 12.74], [2.05, 1.89, 12.92], [2.63, 0.0, 13.14], [2.63, 3.78, 13.14], [3.21, 5.68, 13.35], [5.15, 1.89, 13.53], [1.01, 4.21, 14.23], [1.01, 7.14, 14.23], [3.64, 3.35, 14.84], [3.64, 0.43, 14.84], [2.53, 5.68, 15.54], [0.58, 1.89, 15.71], [0.0, 0.0, 15.93], [0.0, 3.78, 15.93], [4.67, 5.68, 16.15], [2.73, 1.89, 16.32], [1.62, 4.21, 17.02], [1.62, 7.14, 17.02], [4.24, 3.35, 17.63], [4.24, 0.43, 17.63], [0.1, 5.68, 18.33], [2.05, 1.89, 18.51], [2.63, 0.0, 18.72], [2.63, 3.78, 18.72], [3.21, 5.68, 18.94], [5.15, 1.89, 19.12], [1.01, 4.21, 19.82], [1.01, 7.14, 19.82], [3.64, 3.35, 20.43], [3.64, 0.43, 20.43], [2.53, 5.68, 21.13], [0.58, 1.89, 21.3], [0.0, 0.0, 21.52], [0.0, 3.78, 21.52], [4.67, 5.68, 21.74], [2.73, 1.89, 21.91], [1.62, 4.21, 22.61], [1.62, 7.14, 22.61], [4.23, 3.36, 23.18], [4.23, 0.42, 23.18], [0.11, 5.68, 23.89], [2.1, 1.89, 24.17], [2.66, 7.54, 24.3], [2.66, 3.81, 24.3], [3.21, 5.68, 24.53], [5.13, 1.89, 24.69], [1.01, 4.17, 25.27], [1.02, 7.17, 25.28], [3.71, 3.39, 25.99], [3.71, 0.4, 25.99], [2.59, 5.68, 26.82], [0.35, 1.89, 26.96], [0.14, 7.45, 26.96], [0.14, 3.91, 26.95], [4.72, 5.68, 27.31], [2.52, 1.9, 27.34], [1.73, 3.95, 27.94], [1.74, 7.42, 27.95], [1.69, 2.36, 47.03], [4.31, 0.46, 45.2], [1.71, 2.36, 43.29], [4.35, 0.48, 41.33], [1.72, 2.37, 39.52], [4.35, 0.48, 37.72], [1.72, 2.37, 35.91], [4.31, 0.4, 34.09], [1.65, 1.26, 31.91], [4.37, 6.85, 30.53], [1.69, 6.15, 47.03], [4.31, 4.24, 45.2], [1.71, 6.14, 43.29], [4.35, 4.27, 41.33], [1.72, 6.16, 39.52], [4.35, 4.27, 37.72], [1.72, 6.16, 35.91], [4.33, 4.2, 34.08], [1.72, 4.8, 31.7], [4.2, 2.78, 29.95]], "relaxed_positions_A": [[4.38, 3.64, 6.73], [4.38, 0.15, 6.73], [5.13, 5.68, 7.35], [2.1, 1.89, 7.34], [2.77, 0.13, 7.7], [2.77, 3.66, 7.7], [2.96, 5.67, 7.68], [5.23, 1.89, 7.83], [1.09, 4.18, 8.67], [1.09, 7.17, 8.67], [3.65, 3.39, 9.37], [3.65, 0.38, 9.38], [2.5, 5.68, 9.97], [0.59, 1.89, 10.13], [0.04, 0.03, 10.35], [0.04, 3.75, 10.35], [4.73, 5.68, 10.47], [2.74, 1.89, 10.77], [1.6, 4.21, 11.48], [1.6, 7.14, 11.48], [4.24, 3.35, 12.04], [4.24, 0.43, 12.04], [0.1, 5.68, 12.74], [2.05, 1.89, 12.92], [2.63, 0.0, 13.14], [2.63, 3.78, 13.14], [3.21, 5.68, 13.35], [5.15, 1.89, 13.53], [1.01, 4.21, 14.23], [1.01, 7.14, 14.23], [3.64, 3.35, 14.84], [3.64, 0.43, 14.84], [2.53, 5.68, 15.54], [0.58, 1.89, 15.71], [0.0, 0.0, 15.93], [0.0, 3.78, 15.93], [4.67, 5.68, 16.15], [2.73, 1.89, 16.32], [1.62, 4.21, 17.02], [1.62, 7.14, 17.02], [4.24, 3.35, 17.63], [4.24, 0.43, 17.63], [0.1, 5.68, 18.33], [2.05, 1.89, 18.51], [2.63, 0.0, 18.72], [2.63, 3.78, 18.72], [3.21, 5.68, 18.94], [5.15, 1.89, 19.12], [1.01, 4.21, 19.82], [1.01, 7.14, 19.82], [3.64, 3.35, 20.43], [3.64, 0.43, 20.43], [2.53, 5.68, 21.13], [0.58, 1.89, 21.3], [0.0, 0.0, 21.52], [0.0, 3.78, 21.52], [4.67, 5.68, 21.74], [2.73, 1.89, 21.91], [1.62, 4.21, 22.61], [1.62, 7.14, 22.61], [4.23, 3.35, 23.21], [4.24, 0.43, 23.21], [0.11, 5.68, 23.89], [2.06, 1.89, 24.16], [2.66, 7.55, 24.33], [2.66, 3.8, 24.33], [3.23, 5.68, 24.57], [5.12, 1.89, 24.72], [1.0, 4.2, 25.33], [1.01, 7.15, 25.34], [3.68, 3.37, 26.01], [3.68, 0.42, 26.01], [2.61, 5.68, 26.84], [0.36, 1.89, 26.99], [0.14, 7.44, 27.03], [0.13, 3.92, 27.02], [4.73, 5.68, 27.38], [2.52, 1.9, 27.35], [1.77, 3.95, 27.96], [1.78, 7.42, 27.97], [1.67, 2.34, 47.0], [4.3, 0.44, 45.16], [1.69, 2.34, 43.25], [4.33, 0.46, 41.29], [1.71, 2.35, 39.49], [4.33, 0.46, 37.68], [1.71, 2.35, 35.88], [4.31, 0.38, 34.1], [1.66, 1.26, 31.9], [4.35, 6.84, 30.49], [1.67, 6.13, 47.0], [4.3, 4.22, 45.16], [1.69, 6.12, 43.25], [4.33, 4.24, 41.29], [1.71, 6.14, 39.49], [4.33, 4.24, 37.68], [1.71, 6.14, 35.88], [4.33, 4.18, 34.05], [1.71, 4.82, 31.68], [4.21, 2.79, 29.95]], "largest_force_eV_per_A": 0.043}, "notes_on_the_results": {"warnings": ["The joined cell has rearranged, moving an atom of Ar in Ar by 1.5 Å, and another search could end elsewhere."]}, "run_times": ["structure search with the learned potential PET-MAD and D3 (100 atoms): 249 s on 16 vCPUs (AMD EPYC).", "r²SCAN+rVV10 potentials and edges of a bulk crystal in our DFT code, 2 runs (1 to 20 atoms): 9 to 20 s each on 16 vCPUs (Intel Xeon).", "HSE06 band edges of a bulk crystal in our DFT code, 2 runs (1 to 20 atoms): 5 to 21 s each on 16 vCPUs (AMD EPYC).", "r²SCAN+rVV10 relaxation of a slab in our DFT code, 3 runs (20 to 100 atoms): 25 to 253 s each on 16 vCPUs (AMD EPYC, Intel Xeon).", "r²SCAN+rVV10 single point of a slab in our DFT code, 3 runs (20 to 100 atoms): 9 to 164 s each on 16 vCPUs (AMD EPYC)."]}